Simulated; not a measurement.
{"film": "amorphous In–Ga–Zn oxide (In:Ga:Zn = 2:3:1)", "defect": "one H in an oxygen vacancy", "series": "Single H atoms in oxygen vacancies in amorphous In–Ga–Zn oxide (In:Ga:Zn = 2:3:1), from site to site", "method": "Plane-wave PAW DFT in our DFT code, at the one k-point (¼, ¼, ¼) and at the film's own fixed lattice. r²SCAN found the structures, with the middle of a smooth cutoff at 330 eV in the searches and then at 540 eV. HSE06, DD-PBE0 and HISS are single points at those structures, at 510 eV. DD-PBE0 has 1/ε∞ = 0.282 of exact exchange, by the film's calculated ε∞, and HISS is a double range-separated hybrid. An even number of electrons was relaxed without spin, and then tested for a lower magnetic state in r²SCAN, but in the hybrids only at saddles with a narrow gap. \"HSE06, relaxed\" is no single point, but has each structure converged again in HSE06. At each charge DFT relaxed starting structures about the site, and for a full shell that stayed there a learned potential proposed more. The lowest form at the site was taken, which needn't be the lowest in the cell. Where hops were searched, it then settled, step by step, into any lower minimum that it reaches with its electrons kept, either over less than 0.2 eV or, if that minimum is no hop away, by a way no higher than its lowest hop. Values are for the settled form unless they say otherwise. Only forms with the H on metal were searched, and a hydroxyl beside trapped electrons may lie lower. Further electrons count as the defect's if a metal within 4.2 Å of the H has a good share of them, so their trap may be a new bond beside it. Some starts at −1 moved metals or an O by 1 to 3 Å to make room for one, and how fast such a form arises is unknown. The learned potential followed up only the first round of those starts, and only where that gave a new or lower form. A hop moves an O or H by over 1.5 Å to another site, or changes what an H is bonded to. It keeps any trapped electrons at every minimum and saddle on its way, and in r²SCAN has a barrier back of at least 0.15 eV. Its barrier is r²SCAN's highest saddle over the start, with no zero-point energy or correction for images. Where it has several, those within 0.1 eV of that one were tested too, and some lower ones, as where its prefactor is large. Its rate adds the waiting time over any of them that lengthens the wait by a quarter or more in some method. An untested one may still be the slowest. A rate is along that one way, and counts no time in any minimum but the start. A hop's end may fall further. A single hop may be undone, so these aren't the activation energies of diffusion. Climbing-image nudged elastic bands (NEBs) ran towards the likeliest neighbouring minima. A saddle was sought at each hump, and any that converged was relaxed down both sides, until saddles, or NEBs with no hump, joined the two ends, or a few rounds had run. The lowest hops found are given, with each sort of end in turn. Rates are from harmonic transition-state theory with quantum modes and no thermal expansion, times Skodje and Truhlar's tunnelling factor for a parabolic barrier. A prefactor is one saddle's rate divided by exp(−barrier/kT), so it includes the zero-point energy, which the barrier leaves out. Every method's rate has r²SCAN's prefactor, in which any other mode within 15 cm⁻¹ of zero counts as 15. The modes are the whole cell's, at the lower cutoff. Structures and charges are r²SCAN's. In, Ga and Zn count as bonded to O within 2.65, 2.35 and 2.5 Å, and to H within 2.45, 2.2 and 2.25. A bond to O is broken or made if it passes that by 0.15 Å on both sides. Coordinates are in Å from the O, the vacant site, the H or the middle of two H.", "film's_making": "The film is modelled by 8 cubic, periodic and stoichiometric cells of 174 atoms, with no surface and no hydrogen of their own. A learned potential cooled each from a melt, at 10 K/ps from 1,900 to 700 K, at no pressure. r²SCAN relaxed the cells to zero pressure, though a cube keeps a shear stress of about 1 GPa, and aged them: it put a vacancy (neutral, and +2) or a proton at each O, or a hydride beside each metal atom, relaxed, undid that and relaxed again, and kept any form that was over 0.04 eV lower with no O–O or metal–metal bond. A wider search can still find lower ones. A sputtered or ALD film isn't made so, and its structure may differ.", "known_errors": "At 34 sites r²SCAN's search was repeated with twice the effort and another seed. Of their 50 lowest barriers, 37 stayed within 0.05 eV. The rest moved by a median of 24%, and three several-fold, mostly as the defect began in another form. At the full cutoff and with opposite finite differences, 12 hops' r²SCAN prefactors moved by 0.08 of a decade (root mean square; 20%), but the harmonic approximation itself wasn't tested. Converged again in cells eight times as large, in r²SCAN at the lower cutoff, 61 barriers moved by 0.10 eV (root mean square; 12% of their mean), and most where the defect rearranges the film widely. Nine more had saddles whose filled level lay over r²SCAN's conduction edge or within 0.3 eV of it, and at least four of those ionised. Even with their electrons kept at the defect, the nine fell by 25% on average (17% in HSE06 at those structures), and two by over 75%. At the same structures, 31 r²SCAN barriers differed in VASP by 0.05 eV (root mean square; 6%). Against the RPA at the same structures, 36 barriers of defects with H were on average 12% lower in r²SCAN, and 7 to 8% in HSE06 and DD-PBE0, while HISS's scattered by 12%. For 24 of bare vacancies, the root mean square difference was 5% in HSE06 and DD-PBE0, 10% in r²SCAN and 14% in HISS.", "lab_check": "We found no measured barrier or rate that is known to be this defect's, so these values are unchecked. Models of films' anneals and transistors' drift that were built on like calculations have missed their tests against measurements.", "cell": {"atoms": "In24 Ga36 Zn12 O102", "side_Å": 13.04, "film's_density_g/cm³": 5.81}, "site": "cell 4, site 97 (In3Ga), an O that was chosen at random, apart from its cell's others", "charges": [{"charge": "+1", "start": {"vacant_O_site_in_the_perfect_film": {"its_metals_(and_how_many_O_each_has)": "Ga at 1.95 Å (5 O), In at 2.18 Å (6 O), In at 2.18 Å (6 O), In at 2.32 Å (5 O)", "Bader_charge_e": -1.32, "electron's_potential_energy_over_the_mean_at_O_eV": 0.35}, "hydrogen_is": "H on metal", "hydrogen": [{"nearest_O_Å": 2.552, "its_metals": "In at 1.91 Å (6 O), In at 2.06 Å (6 O)", "Bader_charge_e": -0.48}]}, "search": "36 relaxations at neighbouring places, 13 NEBs and 14 saddles", "ionising": "It can give electrons to the conduction band, as it becomes a hydroxyl. In r²SCAN the lowest such way found has its top 1.40 eV over the start. That is only an upper bound, and has no rate, since the band lies well over its true edge at this k-point.", "hops": [{"hop": "H moves among the metals", "saddles_on_the_way": 1, "H_moves_Å": [4.12], "film's_change": {"furthest_move": "O by 0.54 Å", "move_over_0.5_Å": "1 O", "bonds_broken": "1 In–O"}, "saddle": {"its_unstable_mode_moves_most": "H", "hydrogen": [{"nearest_O_Å": 2.582, "its_metals": "Ga at 1.99 Å (4 O), In at 2.44 Å (5 O)", "Bader_charge_e": -0.53}], "atoms_within_3.5_Å_of_the_moving_H_xyz": "H 0.00 0.00 0.00; Ga 0.81 1.82 -0.04; In -1.33 -1.85 -0.86; Ga -0.70 -0.94 2.29; O -1.02 2.37 -0.13; O 2.17 0.96 -1.04; Ga -2.20 1.20 0.72; O -0.52 -0.74 -2.52; O 1.64 1.49 1.63; O -1.23 0.90 2.33; O -2.69 0.11 -0.73; O -1.93 -1.71 1.16; In 1.47 -0.20 -2.56; O 1.08 -1.10 2.55; In 3.17 0.15 0.61; O 2.67 -1.96 0.39", "imaginary_wavenumber_cm⁻¹": 231}, "end": {"hydrogen_is": "H on metal", "hydrogen": [{"nearest_O_Å": 2.387, "its_metals": "Ga at 1.74 Å (4 O), In at 2.08 Å (5 O)", "Bader_charge_e": -0.49}]}, "end_over_the_start_eV": {"r²SCAN": 0.25, "HSE06": 0.35, "DD-PBE0": 0.37, "HISS": 0.44, "HSE06, relaxed": 0.36}, "barrier_eV": {"r²SCAN": 0.75, "HSE06": 0.86, "DD-PBE0": 0.89, "HISS": 1.02, "HSE06, relaxed": 0.87}, "barrier's_range_across_methods": {"eV": 0.26, "percent_of_their_mean": 30}, "repeats": [{"method": "r²SCAN in VASP 6.6.1, with its usual PAW potentials (In_d, Ga_d, Zn, O and H), at 600 eV and at the same k-point and structures. Where a filled level lies within 0.5 eV of the conduction edge, the lower of a singlet and a triplet is taken. A charged cell's PBEsol start warns of BRMIX, as it begins from neutral atoms.", "barrier_eV": 0.71}], "zero-point_change_eV": -0.08, "rates": {"100 °C": {"prefactor_THz": 9.3, "log10_of_the_rate_per_second": {"r²SCAN": 2.8, "HSE06": 1.4, "DD-PBE0": 1.0, "HISS": -0.8, "HSE06, relaxed": 1.2}, "range_in_decades": 3.6, "H's_rate_over_D's": 1.6}, "250 °C": {"prefactor_THz": 5.5, "log10_of_the_rate_per_second": {"r²SCAN": 5.5, "HSE06": 4.5, "DD-PBE0": 4.2, "HISS": 2.9, "HSE06, relaxed": 4.4}, "range_in_decades": 2.5, "H's_rate_over_D's": 1.3}, "400 °C": {"prefactor_THz": 4.4, "log10_of_the_rate_per_second": {"r²SCAN": 7.0, "HSE06": 6.2, "DD-PBE0": 6.0, "HISS": 5.0, "HSE06, relaxed": 6.1}, "range_in_decades": 2.0, "H's_rate_over_D's": 1.2}}}, {"hop": "from H on metal to a hydroxyl", "saddles_on_the_way": 2, "H_moves_Å": [1.72], "film's_change": {"furthest_move": "Ga by 1.22 Å", "move_over_0.5_Å": "1 Ga, 1 In and 2 O", "bonds_broken": "2 In–O and 1 Ga–O", "bonds_made": "2 In–O"}, "saddle": {"its_unstable_mode_moves_most": "H", "hydrogen": [{"nearest_O_Å": 1.311, "next_O_Å": 2.59, "between_those_O_Å": 2.99, "nearest_O's_metals": "Ga at 1.99 Å (5 O), In at 2.14 Å (4 O), In at 2.28 Å (5 O)", "its_metals": "Ga at 1.98 Å (3 O), In at 2.15 Å (5 O), In at 2.43 Å (4 O)", "Bader_charge_e": 0.01}], "atoms_within_3.5_Å_of_the_moving_H_xyz": "H 0.00 0.00 0.00; O 0.81 -0.67 -0.78; Ga -0.14 0.66 1.86; In -1.10 1.62 -0.88; In 0.83 -2.15 0.77; O 0.87 2.32 -0.76; O 0.89 -0.88 2.32; In 2.41 0.91 -1.16; O -1.22 -2.54 0.69; O -2.51 0.12 -1.57; Ga 0.94 -1.54 -2.57; In -3.03 -1.12 0.25; O -1.51 2.71 1.00; O 3.16 0.97 0.74; O 0.87 2.00 2.62; O -1.78 0.77 2.84", "imaginary_wavenumber_cm⁻¹": 1380}, "end": {"hydrogen_is": "a hydroxyl", "hydrogen": [{"nearest_O_Å": 0.985, "next_O_Å": 2.78, "between_those_O_Å": 3.06, "nearest_O's_metals": "Ga at 1.99 Å (5 O), In at 2.32 Å (5 O), In at 2.42 Å (5 O)", "Bader_charge_e": 0.5}], "trapped_electrons": {"of_the_highest_filled_level": "Ga with 3 O has 18% (and gains 0.60 e), In with 5 O has 11% (and gains 0.44 e)", "closest_of_those_metals": "Ga–In at 2.92 Å, against 3.60 in the perfect film"}}, "end_over_the_start_eV": {"r²SCAN": 0.98, "HSE06": 1.08, "DD-PBE0": 1.18, "HISS": 1.55, "HSE06, relaxed": 1.07}, "barrier_eV": {"r²SCAN": 1.47, "HSE06": 1.59, "DD-PBE0": 1.68, "HISS": 1.99, "HSE06, relaxed": 1.59}, "barrier's_range_across_methods": {"eV": 0.52, "percent_of_their_mean": 31}, "zero-point_change_eV": -0.1, "rates": {"100 °C": {"prefactor_THz": 1100.0, "log10_of_the_rate_per_second": {"r²SCAN": -4.8, "HSE06": -6.5, "DD-PBE0": -7.6, "HISS": -11.8, "HSE06, relaxed": -6.5}, "range_in_decades": 7.0, "H's_rate_over_D's": 4.2}, "250 °C": {"prefactor_THz": 280.0, "log10_of_the_rate_per_second": {"r²SCAN": 0.3, "HSE06": -0.9, "DD-PBE0": -1.7, "HISS": -4.7, "HSE06, relaxed": -0.9}, "range_in_decades": 5.0, "H's_rate_over_D's": 2.2}, "400 °C": {"prefactor_THz": 170.0, "log10_of_the_rate_per_second": {"r²SCAN": 3.3, "HSE06": 2.3, "DD-PBE0": 1.7, "HISS": -0.6, "HSE06, relaxed": 2.3}, "range_in_decades": 3.9, "H's_rate_over_D's": 1.8}}}, {"hop": "H moves among the metals", "saddles_on_the_way": 2, "H_moves_Å": [4.29], "film's_change": {"furthest_move": "O by 0.55 Å", "move_over_0.5_Å": "1 O and 1 In", "bonds_broken": "2 In–O and 1 Ga–O", "bonds_made": "3 In–O"}, "saddle": {"its_unstable_mode_moves_most": "H", "hydrogen": [{"nearest_O_Å": 2.197, "its_metals": "In at 1.72 Å (4 O), In at 2.33 Å (4 O)", "Bader_charge_e": -0.32}], "atoms_within_3.5_Å_of_the_moving_H_xyz": "H 0.00 0.00 0.00; In 0.65 -1.56 -0.34; O -1.84 0.60 -1.04; O 0.02 -0.02 2.29; In -0.16 1.05 -2.08; O 2.57 -0.61 -0.18; O 0.64 -0.89 -2.49; O 1.31 2.24 0.85; Ga 2.44 1.22 -0.18; Ga 0.06 1.76 2.17; Zn -2.55 1.59 0.44; O -1.30 -2.62 -0.84; O 1.94 1.57 -1.99; Ga -1.44 -0.91 2.70; In -2.91 -1.21 -0.75; O -2.32 -1.91 1.43; O -1.54 2.53 1.73", "imaginary_wavenumber_cm⁻¹": 126}, "end": {"hydrogen_is": "H on metal", "hydrogen": [{"nearest_O_Å": 2.223, "its_metals": "Ga at 1.79 Å (4 O), In at 1.85 Å (5 O)", "Bader_charge_e": -0.49}]}, "end_over_the_start_eV": {"r²SCAN": 1.25, "HSE06": 1.3, "DD-PBE0": 1.31, "HISS": 1.37, "HSE06, relaxed": 1.3}, "barrier_eV": {"r²SCAN": 1.75, "HSE06": 1.77, "DD-PBE0": 1.79, "HISS": 1.86, "HSE06, relaxed": 1.75}, "barrier's_range_across_methods": {"eV": 0.11, "percent_of_their_mean": 6}, "zero-point_change_eV": 0.0, "rates": {"100 °C": {"prefactor_THz": 42.0, "log10_of_the_rate_per_second": {"r²SCAN": -10.0, "HSE06": -10.2, "DD-PBE0": -10.6, "HISS": -11.5, "HSE06, relaxed": -10.1}, "range_in_decades": 1.5, "H's_rate_over_D's": 1.0}, "250 °C": {"prefactor_THz": 48.0, "log10_of_the_rate_per_second": {"r²SCAN": -3.2, "HSE06": -3.3, "DD-PBE0": -3.6, "HISS": -4.3, "HSE06, relaxed": -3.2}, "range_in_decades": 1.1, "H's_rate_over_D's": 1.0}, "400 °C": {"prefactor_THz": 51.0, "log10_of_the_rate_per_second": {"r²SCAN": 0.6, "HSE06": 0.5, "DD-PBE0": 0.3, "HISS": -0.2, "HSE06, relaxed": 0.6}, "range_in_decades": 0.8, "H's_rate_over_D's": 1.0}}}]}], "note_on_the_runs": "A run of rough relaxations has up to four, with the time of all and the steps of the longest.", "run_times": ["rough r²SCAN relaxations of a search, in our DFT code, 9 runs (174 atoms): 469 to 4,219 s each on 4 vCPUs (AMD EPYC, Intel Xeon).", "rough r²SCAN bands, with their saddles and descents, in our DFT code, 9 runs (174 atoms): 441 to 4,621 s each on 8 vCPUs (AMD EPYC, Intel Xeon).", "rough r²SCAN bands, with their saddles and descents, in our DFT code, 4 runs (174 atoms): 211 to 435 s each on 4 vCPUs (AMD EPYC).", "r²SCAN saddle search and single point, in our DFT code, 4 runs (174 atoms): 269 to 593 s each on 8 vCPUs (AMD EPYC, Intel Xeon).", "single points in HSE06, DD-PBE0, HISS, with the search for lower states, in our DFT code, 6 runs (174 atoms): 45 to 56 s each on one H100.", "HSE06 saddle search and single point, in our DFT code, 3 runs (174 atoms): 32 to 42 s each on one H100.", "r²SCAN relaxation and single point, in our DFT code, 3 runs (174 atoms): 196 to 304 s each on 8 vCPUs (AMD EPYC).", "HSE06 relaxation and single point, in our DFT code, 3 runs (174 atoms): 27 to 35 s each on one H100.", "the whole cell's rough r²SCAN force constants, by finite differences, in our DFT code, 4 runs (174 atoms): 200 to 262 s each on one H100."]}